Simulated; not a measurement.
{"formula": "Ta2S8At", "space_group": "I422", "property": "orbital make-up of the electronic states", "method": {"name": "r²SCAN+rVV10, with Löwdin's projections of the states", "program": "our DFT code", "known_error": "In our tests on 61 crystals, our DFT code and VASP agreed within 0.05 eV on a centre and 1 point on a share nine times in ten, but another choice of orbitals often changes a share by 10 to 60% of itself, and typically moves a centre by 0.1 eV, or by 0.3 for an early metal's d and 0.7 for a metal's p."}, "notes": ["Our DFT code projects the states on free atoms' orbitals, made orthogonal by Löwdin's method, and our own script averages over energy, so counts and shares are approximate.", "A shell's centre is the mean energy of the middle 80% of its filled states, over all its element's atoms, and its marks are the means around their 10% and 90% points. Its count includes its share of the bonds, so a formally empty shell has one too.", "Energies are from the Fermi level, and states are counted down to −17 eV. A shell may have gaps between its marks, so its centre is a mean and needn't be a level. Weight in a distant band can pull a mark far out, and the centre too.", "Densities of states are of both spins, and are converged to about 5%, except beside narrow peaks and in dips. Those at the Fermi level are averaged over about 0.1 eV, so beside a steep edge they take in its tail.", "The rest of the states lies in shells that aren't named, such as most elements' outer s, or in no orbital, as between the atoms. Most metals' empty p shells aren't projected on, so their neighbours' counts and shares take in part of that weight.", "These states are calculated without spin–orbit coupling, which would split At 6p and Ta 5d.", "The remaining notes are on the crystal's structure and ground state.", "Nearly all the compounds of At from which the hull is built are copies of like elements' compounds, so a missing competing phase is likelier than usual.", "Spin–orbit coupling, left out unless a result names it, is strong in At. In our r²SCAN tests it raised four astatides' formation energies by 0.2 eV per At atom, lowered KAtF₄'s by as much, and narrowed the astatides' gaps by up to 0.9 eV."], "caution": "The crystal's structure or ground state is in some doubt; see the notes after the results.", "structure": {"cell": {"a": 9.211, "c": 12.352}, "sites": [["Ta", "4c", 0, 0.5, 0], ["Ta", "4d", 0, 0.5, 0.25], ["S", "16k", 0.0393, 0.2899, 0.3698], ["S", "16k", 0.1261, 0.3239, 0.8798], ["At", "4e", 0, 0, 0.1562]], "relaxed_in": "r²SCAN+rVV10", "starting_structure": "a guess, made by putting other elements into another crystal's structure, with its cell estimated from like compounds, by learned potentials and a fit to DFT's volumes"}, "values": {"filled_shells": {"Ta 5d": {"electrons_per_atom": 3.8, "centre_eV": null, "lower_mark_eV": null, "upper_mark_eV": -1.1}, "S 3p": {"electrons_per_atom": 4.2, "centre_eV": -4.09, "lower_mark_eV": -7.3, "upper_mark_eV": -1.7}, "At 6p": {"electrons_per_atom": 5.2, "centre_eV": -1.14, "lower_mark_eV": -3.5, "upper_mark_eV": -0.2}}, "states_at_the_fermi_level_per_eV_per_atom": 0.12, "mean_states_per_eV_per_atom_in_ranges_from_the_fermi_level": {"−1.5 to 0 eV": 0.43, "−0.3 to 0 eV": 0.36, "0 to 0.3 eV": 0.085, "0 to 1.5 eV": 0.09}, "shares_at_the_fermi_level_percent": {"At 6p": 56, "Ta 5d": 23, "S 3p": 18, "the rest": 3}, "states_at_the_fermi_level_per_eV_per_atom_of_its_element": {"Ta 5d": 0.15, "S 3p": 0.029, "At 6p": 0.72}}, "ground_state": {"method": "r²SCAN+rVV10", "program": "our DFT code", "energy_above_hull_meV_per_atom": 39, "magnetic_order": "none"}, "notes_on_the_results": {"notes": ["Part of Ta 5d lies far down, among the s bands, which pull its lower mark down to −11.8 eV, and can pull its centre too, which comes out at −4.20 eV, so neither is given as a value.", "Within 1.5 eV of the Fermi level the density of states, per eV and atom and averaged over about 0.1 eV, is highest (0.68) at −0.75 eV. It stays above half of that from −1.18 to −0.53 eV. Within 1.5 eV of the Fermi level it is lowest (0.032) at +1.15 eV.", "The remaining notes are on the crystal's structure and ground state.", "The ground state's bands, in r²SCAN+rVV10, touch or overlap only slightly, and that functional can close a real gap.", "Spin–orbit coupling takes the ground state's density of states at the Fermi level from 0.12 to 0.25 per eV per atom."]}, "run_times": {"this_property": ["Our DFT code, r²SCAN+rVV10 single point with density of states (22 atoms, 6×6×6 k-mesh, 10×10×10 k-mesh for the density of states): 3.2 min on 16 vCPUs (Intel Xeon)."]}}